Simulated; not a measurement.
{"material": "Pm-3m CsPbCl₃(100) on Cmcm AgCuS(010)", "family": "junctions of semiconductors and insulators", "design": {"substrate": "AgCuS", "film": "CsPbCl3", "fit": 1}, "method": "One abrupt interface between two stoichiometric slabs in vacuum, at 0 K, with the film strained to the substrate. Indices are on the axes of each space group's standard setting. Each crystal was relaxed beforehand in r²SCAN+rVV10 in VASP. The learned potential PET-MAD ranked its faces and endings, and with D3 chose the arrangement, and but for magnetic metals and some other magnets set the film's thinning and inner displacements and each slab's far face, which DFT holds as they are. r²SCAN+rVV10 in our DFT code (PAW, 480 eV, dipole correction) relaxed up to 6 Å on each side of the interface, and the same atoms of each slab alone, for up to three pairs of endings. The values are those of the pair with the highest work of separation less the cost of its two cuts, which is the potential's less what the bare slabs gain in DFT. Band edges are those of the unstrained bulk crystals in HSE06, plus any spin–orbit shift, lined up by the atoms' potentials in each slab's middle, and followed to the interface along any field there. The spin–orbit shifts of CsPbCl₃ are HSE06's own, on that build. They're how far the whole zone's edges move, against the mean potential, when the coupling is turned on. The spin–orbit shifts of AgCuS are from r²SCAN in VASP.", "check_against_measurements": {"summary": "The valence offsets were compared with published measurements on 103 pairs, whatever face was measured, and the conduction offsets on 40, many of them derived from measured gaps. They were 0.91 and 0.93 eV off (root mean square). Half of the valence offsets were within 0.38 eV, but 19 missed by over 1 eV, and the worst by 3.9 eV. Sorted afterwards, those with a face that is said to be made neutral by a partly filled plane, or with a warning of a field, did no better than predicting no change, and those with a gap of over 6 eV were about 1.2 eV off. The work and the dipole are unchecked. About a fifth of the library was added after this comparison: most of its magnets, ordered alloys and semimetals, every crystal of over 24 atoms, and those with Pr, Nd or a noble gas.", "properties": {"valence offset": {"bar": "missed, with a mean error in a change of 0.92 eV, against a bar of 0.35 and 1.76 for predicting no change", "least_change_taken_as_resolved": "0.95 eV"}, "conduction offset": {"bar": "missed, with a mean error in a change of 0.70 eV, against a bar of 0.35 and 1.42 for predicting no change", "least_change_taken_as_resolved": "0.95 eV"}}}, "warnings": ["Nothing tests how far the two crystals would react in time, or whether this interface could be grown. Other faces, endings or oxygen contents can give very different values."], "caution": "Some of these results are doubtful; see the notes after them.", "substrate": {"formula": "AgCuS", "space_group": "Cmcm", "lattice_lengths_A": [3.934, 6.718, 8.112], "face": "(010)", "cells_in_the_ending": 1, "outer_planes_before_relaxing": "S, Ag₂Cu at 1.3 Å, Cu at 1.6 Å, S at 2.7 Å", "on_the_relaxed_bare_face": "each element's outermost atom lies at a depth of 0.0 Å for S, 1.0 Å for Cu and 1.3 Å for Ag", "hse06_gap_eV": 1.13, "r2scan_rvv10_gap_without_spin_orbit_coupling_eV": 0.47, "spin_orbit_coupling_included": true, "bare_ionisation_energy_eV": 5.86, "bare_electron_affinity_eV": 4.73}, "film": {"formula": "CsPbCl3", "space_group": "Pm-3m", "lattice_lengths_A": [5.625, 5.625, 5.625], "face": "(100)", "cells_in_the_ending": 1, "outer_planes_before_relaxing": "PbCl₂, CsCl at 2.8 Å", "on_the_relaxed_bare_face": "each element's outermost atom lies at a depth of 0.0 Å for Pb, 0.2 Å for Cl and 2.7 Å for Cs", "note": "The lattice lengths are the unstrained crystal's, and the bare levels the strained film's.", "hse06_gap_eV": 1.34, "r2scan_rvv10_gap_without_spin_orbit_coupling_eV": 2.31, "spin_orbit_coupling_included": true, "bare_ionisation_energy_eV": 4.92, "bare_electron_affinity_eV": 3.58}, "fit": "2 cells of CsPbCl₃(100) on 2 of AgCuS(010), with [01-1] along [100], in 63.8 Å² and 124 atoms; the film is strained by +2.0% and −1.1% in the plane and +0.1% along its normal", "values": {"valence_offset_eV": -0.61, "conduction_offset_eV": -0.39, "work_of_separation_J_per_m2": 0.47, "shortest_distance_across_A": 2.23, "interface_dipole_eV": -1.55, "alignment": "staggered (type II), with the lower conduction edge in CsPbCl₃ and the higher valence edge in AgCuS"}, "standard_errors": {"work_of_separation_J_per_m2": 0.01, "valence_offset_eV": 0.09, "conduction_offset_eV": 0.09, "interface_dipole_eV": 0.25, "shortest_distance_across_A": 0.01}, "definitions": {"valence_offset_eV": "The film's valence edge less the substrate's.", "conduction_offset_eV": "The film's conduction edge less the substrate's.", "work_of_separation_J_per_m2": "The energy to part the interface into two relaxed slabs, with the film still strained.", "shortest_distance_across_A": "The shortest distance between an atom of the substrate and one of the film.", "interface_dipole_eV": "How far joining raises the film's levels against the substrate's, from where a common vacuum level puts them.", "standard_errors": "Rough allowances for tied endings, a field in a slab, charge in r²SCAN's bands or a semimetal's gap on the k-mesh. They aren't statistical, and leave out the method's own error."}, "search": ["the learned potential PET-MAD, with D3's dispersion, relaxed 32 placings of 2 pairs of endings, and has a work of separation of 0.46 J/m² for this one", "AgCuS ends, before relaxing and in one cell of its face, in S, Ag₂Cu at 1.3 Å, Cu at 1.6 Å, S at 2.7 Å", "CsPbCl₃ ends, before relaxing and in one cell of its face, in PbCl₂, CsCl at 2.8 Å"], "other_endings": ["in the same DFT with CsPbCl₃ ending in CsCl, PbCl₂ at 2.8 Å, which ranks 0.02 J/m² behind: valence offset −0.78 eV, conduction offset −0.57 eV, dipole −2.05 eV and work of separation 0.45 J/m², with a bare ionisation energy of 4.59 eV for CsPbCl₃ and Cl–Cu nearest across (its joined cell's furthest atom, of Cl, moved 1.12 Å; less sure, for a field in a slab and a rearranged bare slab)", "another pair of endings ties with the first, in this ranking or in the potential's alone, so its values could have come first"], "bonding": "shortest distance across 2.23 Å (Cl–Cu, the film's atom first); contacts within 1.17 times their covalent radii and 0.7 Å of both atoms' shortest: Cl–Cu 1.6 per nm² at 2.23 Å, Cl–Ag 1.6 per nm² at 2.63 Å, Pb–S 3.1 per nm² at 2.81–2.84 Å", "structure": {"cell_A": [[7.868, 0.0, 0.0], [0.0, 8.112, 0.0], [0.0, 0.0, 60.48]], "symbols": "S Cu Ag Ag Cu S S Cu Ag Ag Cu S S Cu Ag Ag Cu S S Cu Ag Ag Cu S S Cu Ag Ag Cu S S Cu Ag Ag Cu S S Cu Ag Ag Cu S S Cu Ag Ag Cu S S Cu Ag Ag Cu S S Cu Ag Ag Cu S S Cu Ag Ag Cu S S Cu Ag Ag Cu S S Cu Ag Ag Cu S S Cu Ag Ag Cu S Cs Cl Pb Cl Cl Cs Cl Pb Cl Cl Cs Cl Pb Cl Cl Cs Cl Pb Cl Cl Cs Cl Pb Cl Cl Cs Cl Pb Cl Cl Cs Cl Pb Cl Cl Cs Cl Pb Cl Cl", "substrate_atoms": 84, "positions_from_the_learned_potential_A": [[0.01, 6.08, 7.87], [1.98, 6.08, 8.93], [0.01, 4.11, 9.29], [0.01, 8.04, 9.3], [1.97, 2.01, 9.82], [3.94, 2.03, 10.58], [1.97, 6.08, 11.27], [3.94, 6.08, 12.35], [1.97, 4.08, 12.68], [1.97, 8.08, 12.69], [3.93, 2.02, 12.9], [1.97, 2.03, 13.99], [3.93, 6.08, 14.63], [1.97, 6.08, 15.72], [0.0, 4.06, 15.99], [0.0, 0.0, 15.99], [1.97, 2.03, 16.27], [0.0, 2.03, 17.35], [1.97, 6.08, 17.99], [0.0, 6.08, 19.08], [1.97, 4.06, 19.35], [1.97, 0.0, 19.35], [0.0, 2.03, 19.63], [1.97, 2.03, 20.71], [0.0, 6.08, 21.35], [1.97, 6.08, 22.43], [0.0, 4.06, 22.71], [0.0, 0.0, 22.71], [1.97, 2.03, 22.99], [0.0, 2.03, 24.07], [1.97, 6.08, 24.71], [0.0, 6.09, 25.81], [1.93, 4.0, 25.97], [2.05, 8.08, 26.1], [7.87, 1.96, 26.34], [1.96, 2.02, 27.41], [0.17, 6.04, 28.13], [1.96, 5.93, 29.57], [7.67, 3.94, 29.28], [7.76, 7.97, 29.54], [1.87, 1.98, 29.66], [7.8, 1.96, 30.73], [3.95, 6.08, 7.87], [5.91, 6.08, 8.93], [3.95, 4.11, 9.29], [3.94, 8.04, 9.3], [5.91, 2.01, 9.82], [0.0, 2.03, 10.58], [5.91, 6.08, 11.27], [0.01, 6.08, 12.35], [5.91, 4.08, 12.68], [5.9, 8.08, 12.69], [7.87, 2.02, 12.9], [5.9, 2.03, 13.99], [7.87, 6.08, 14.63], [5.9, 6.08, 15.72], [3.93, 4.06, 15.99], [3.93, 0.0, 15.99], [5.9, 2.03, 16.27], [3.93, 2.03, 17.35], [5.9, 6.08, 17.99], [3.93, 6.08, 19.08], [5.9, 4.06, 19.35], [5.9, 0.0, 19.35], [3.93, 2.03, 19.63], [5.9, 2.03, 20.71], [3.93, 6.08, 21.35], [5.9, 6.08, 22.43], [3.93, 4.06, 22.71], [3.93, 0.0, 22.71], [5.9, 2.03, 22.99], [3.93, 2.03, 24.07], [5.9, 6.08, 24.71], [3.93, 5.96, 25.87], [5.93, 4.04, 26.05], [5.8, 8.03, 26.19], [3.94, 2.03, 26.34], [5.91, 2.01, 27.41], [3.74, 5.85, 28.17], [5.88, 6.02, 28.39], [4.46, 4.32, 30.11], [3.9, 8.1, 29.1], [5.82, 1.92, 29.69], [3.84, 1.91, 30.68], [3.97, 3.91, 52.06], [3.95, 7.96, 52.61], [3.97, 7.97, 49.84], [5.93, 1.89, 49.71], [1.99, 1.87, 49.71], [3.97, 3.91, 46.92], [3.97, 7.97, 46.92], [3.97, 7.97, 44.11], [5.94, 1.88, 44.11], [2.0, 1.88, 44.11], [3.97, 3.91, 41.29], [3.97, 7.97, 41.29], [3.97, 7.97, 38.48], [5.94, 1.88, 38.48], [2.0, 1.88, 38.48], [3.94, 3.97, 35.94], [4.06, 7.43, 35.68], [3.99, 0.18, 32.86], [5.94, 1.94, 33.91], [2.04, 1.79, 33.93], [0.04, 7.97, 52.06], [0.02, 3.91, 52.61], [0.03, 3.91, 49.84], [2.0, 5.94, 49.71], [5.93, 5.93, 49.71], [0.04, 7.97, 46.92], [0.04, 3.91, 46.92], [0.04, 3.91, 44.11], [2.0, 5.94, 44.11], [5.94, 5.94, 44.11], [0.04, 7.97, 41.29], [0.04, 3.91, 41.29], [0.04, 3.91, 38.48], [2.0, 5.94, 38.48], [5.94, 5.94, 38.48], [7.86, 7.95, 35.99], [0.09, 4.49, 35.67], [0.0, 3.75, 32.91], [1.94, 6.01, 31.79], [5.82, 5.54, 32.01]], "relaxed_positions_A": [[0.01, 6.08, 7.87], [1.98, 6.08, 8.93], [0.01, 4.11, 9.29], [0.01, 8.04, 9.3], [1.97, 2.01, 9.82], [3.94, 2.03, 10.58], [1.97, 6.08, 11.27], [3.94, 6.08, 12.35], [1.97, 4.08, 12.68], [1.97, 8.08, 12.69], [3.93, 2.02, 12.9], [1.97, 2.03, 13.99], [3.93, 6.08, 14.63], [1.97, 6.08, 15.72], [0.0, 4.06, 15.99], [0.0, 0.0, 15.99], [1.97, 2.03, 16.27], [0.0, 2.03, 17.35], [1.97, 6.08, 17.99], [0.0, 6.08, 19.08], [1.97, 4.06, 19.35], [1.97, 0.0, 19.35], [0.0, 2.03, 19.63], [1.97, 2.03, 20.71], [0.0, 6.08, 21.35], [1.97, 6.08, 22.43], [0.0, 4.06, 22.71], [0.0, 0.0, 22.71], [1.97, 2.03, 22.99], [0.0, 2.03, 24.07], [1.97, 6.08, 24.71], [0.0, 6.08, 25.82], [1.95, 4.0, 25.97], [2.03, 8.09, 26.09], [7.86, 1.99, 26.34], [1.95, 2.02, 27.41], [0.17, 6.01, 28.12], [1.96, 5.96, 29.54], [7.7, 3.91, 29.28], [7.76, 7.97, 29.49], [1.87, 1.97, 29.67], [7.79, 1.93, 30.73], [3.95, 6.08, 7.87], [5.91, 6.08, 8.93], [3.95, 4.11, 9.29], [3.94, 8.04, 9.3], [5.91, 2.01, 9.82], [0.0, 2.03, 10.58], [5.91, 6.08, 11.27], [0.01, 6.08, 12.35], [5.91, 4.08, 12.68], [5.9, 8.08, 12.69], [7.87, 2.02, 12.9], [5.9, 2.03, 13.99], [7.87, 6.08, 14.63], [5.9, 6.08, 15.72], [3.93, 4.06, 15.99], [3.93, 0.0, 15.99], [5.9, 2.03, 16.27], [3.93, 2.03, 17.35], [5.9, 6.08, 17.99], [3.93, 6.08, 19.08], [5.9, 4.06, 19.35], [5.9, 0.0, 19.35], [3.93, 2.03, 19.63], [5.9, 2.03, 20.71], [3.93, 6.08, 21.35], [5.9, 6.08, 22.43], [3.93, 4.06, 22.71], [3.93, 0.0, 22.71], [5.9, 2.03, 22.99], [3.93, 2.03, 24.07], [5.9, 6.08, 24.71], [3.93, 6.0, 25.89], [5.91, 4.03, 26.03], [5.82, 8.03, 26.18], [3.92, 2.02, 26.34], [5.89, 2.02, 27.4], [3.77, 5.85, 28.18], [5.9, 6.01, 28.44], [4.51, 4.32, 30.14], [3.9, 8.11, 29.1], [5.83, 1.92, 29.68], [3.85, 1.93, 30.67], [3.97, 3.92, 52.02], [3.95, 7.97, 52.57], [3.97, 7.98, 49.81], [5.94, 1.9, 49.67], [1.99, 1.88, 49.68], [3.97, 3.92, 46.88], [3.97, 7.98, 46.88], [3.97, 7.98, 44.07], [5.94, 1.89, 44.07], [2.01, 1.89, 44.07], [3.97, 3.92, 41.25], [3.97, 7.98, 41.25], [3.97, 7.98, 38.44], [5.94, 1.89, 38.44], [2.01, 1.89, 38.44], [3.95, 3.98, 35.93], [4.05, 7.43, 35.64], [3.98, 0.19, 32.87], [5.93, 1.95, 33.9], [2.03, 1.81, 33.91], [0.04, 7.98, 52.02], [0.02, 3.92, 52.57], [0.04, 3.93, 49.81], [2.0, 5.96, 49.67], [5.93, 5.94, 49.68], [0.04, 7.98, 46.88], [0.04, 3.92, 46.88], [0.04, 3.92, 44.07], [2.01, 5.95, 44.07], [5.94, 5.95, 44.07], [0.04, 7.98, 41.25], [0.04, 3.92, 41.25], [0.04, 3.92, 38.44], [2.01, 5.95, 38.44], [5.94, 5.95, 38.44], [7.87, 7.96, 35.99], [0.09, 4.5, 35.63], [0.0, 3.75, 32.9], [1.94, 6.01, 31.77], [5.78, 5.57, 32.06]], "largest_force_eV_per_A": 0.039}, "notes_on_the_results": {"warnings": ["The slab of CsPbCl₃ carries a field, by which its levels are put 0.17 eV higher at the interface than in its middle. The values are less sure for that.", "Alone, the slab of AgCuS has rearranged, moving an atom of Cu by 2.0 Å. Its bare levels are that slab's, and the work is measured against it.", "The comparison with measurements had no search of the whole zone, and took every spin–orbit shift from r²SCAN, so it doesn't test how the edges of CsPbCl₃ are found here."]}, "run_times": ["structure search with the learned potential PET-MAD and D3 (124 atoms): 231 s on 16 vCPUs (AMD EPYC).", "r²SCAN+rVV10 potentials and edges of a bulk crystal in our DFT code, 2 runs (5 to 6 atoms): 5 to 9 s each on 16 vCPUs (AMD EPYC).", "HSE06 band edges of a bulk crystal in our DFT code, 2 runs (5 to 6 atoms): 9 to 13 s each on 16 vCPUs (AMD EPYC).", "r²SCAN+rVV10 relaxation of a slab in our DFT code, 5 runs (40 to 124 atoms): 22 to 160 s each on 16 vCPUs (AMD EPYC).", "r²SCAN+rVV10 single point of a slab in our DFT code, 5 runs (40 to 124 atoms): 33 to 447 s each on 16 vCPUs (AMD EPYC, Intel Xeon).", "HSE06 band edges of AgCuS, at listed points and over the zone, in our DFT code (6 atoms): 13 s on 16 vCPUs (AMD EPYC).", "HSE06 band edges of CsPbCl₃, at listed points and over the zone, in our DFT code (5 atoms): 10 s on 16 vCPUs (AMD EPYC).", "HSE06 band edges of CsPbCl₃ over the zone, without and with spin–orbit coupling, each started from r²SCAN, in our DFT code (5 atoms): 109 s on 16 vCPUs (Intel Xeon)."]}